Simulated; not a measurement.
{"material": "amorphous C₆₅B₁₈N₁₇ at 1.874 g/cm³", "nominal_atomic_percent": {"B": 18.0, "C": 65.0, "N": 17.0}, "how_its_cells_were_made": "Learned potentials, and not DFT, cooled six melts of 100 to 160 atoms. What became of them is those potentials' outcome in so small a cell, and needn't hold for a real film.", "no_result": "Its thermal conductivity was to be calculated by the theory of Allen and Feldman, in r²SCAN+rVV10 by the DFT code. Our mean needs 3 amorphous cells with a value, and it had 0.", "notes_on_the_results": {"remarks": ["6 of the 6 melts ended with crystallites or stacked layers, and are left out."]}}